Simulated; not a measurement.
{"property": "nucleation of a metal on a surface: a small cluster", "metal": "Rh", "atoms": 2, "substrate": "W(110), with half a layer of O in threefold hollows (2×1)", "series": ["Rh clusters on W(110), with half a layer of O in threefold hollows (2×1), by the number of atoms", "Clusters of 2 atoms on W(110), with half a layer of O in threefold hollows (2×1), by the metal", "Clusters of 2 Rh atoms, by the substrate"], "slab": "The slab was cut from the bulk crystal, with 4 atomic layers. The lowest 2 are held at the bulk's places. Its cell has 72 atoms.", "method": "Plane-wave PAW DFT, with a dipole correction, a 3×3 k-mesh and 0.15 eV of Gaussian smearing, from which the energies are extrapolated to none. r²SCAN+rVV10 (cutoff 570 eV) chose the structures. RPBE (510 eV) and PBEsol (510 eV) relaxed those again wherever they give a value, with no wider search. All are on r²SCAN+rVV10's lattice. In the DFT code each final energy had a search for lower electronic states with collinear spins, which doesn't try every magnetic order. There is no spin–orbit, zero-point or thermal term, and no vibrations were calculated. The free atom is in each method's lowest state, which needn't be the real atom's.", "search": "The learned potentials PET-MAD-S v1.6.0 and PET-OMat-S v1.0.0 (with D3) and a third one relaxed 486 random, grown and altered starts, some of them as deep as the lone adatom, and any that split or came within 4.3 Å of its periodic image was dropped. r²SCAN+rVV10 at 450 eV on a 2×2 k-mesh shifted off Γ began to relax 16 of their low structures, and went on with 6, of which 3 had the full settings. A potential also chose some of the relaxations' steps, but every structure here ends on DFT's own forces (at most 0.06 eV/Å, or 0.08 in the other relaxed methods). The lone adatom was relaxed from a structure that another search had found.", "definitions": "On the learned potentials most of this metal's clusters break bonds of this surface, so flat and heaped ones aren't compared. The energies are of the lowest structure that was met by relaxing clusters onto the surface, and include any reaction, so the binding against free atoms is only a lower bound. A positive binding is a gain.", "known_errors": "This method missed our own marks against measurements. In r²SCAN+rVV10, dimers' binding on metals had a median error of 47% (0.09 eV; always guessing the measured median gives 34%), too strong in 6 of 14, with the right sign in 10 of 11 changes over 0.1 eV. Lone atoms' binding, nearly all on metals, had a median error of 26% (0.53 eV; always guessing the measured median gives 15%), too strong in 21 of 26, with the right sign in 48 of 62 changes over 0.1 eV. Whether the flat cluster of six is the lower gave the observed wetting in 50 of 59 pairs, and wrongly said 'wets' in 9 and 'does not wet' in 0, while guessing that metals alone are wetted gets 50. No nitride, silica or passivated face was among these. A search of twice the effort from another seed, on 5 random pairs of this sort, ended over 0.1 eV lower for 3 of 10 structures and as much higher for 1 (by at most 0.6 eV, or 4% of that one's binding against free atoms).", "doubts": ["Some of these results are doubtful; see the notes after them."], "energies_eV": {"binding per atom, against lone adatoms": {"r²SCAN+rVV10": 0.15, "RPBE": 0.1, "PBEsol": 0.13}, "energy per atom over the bulk metal": {"r²SCAN+rVV10": 0.19, "RPBE": 0.01, "PBEsol": 0.27}, "binding per atom, against free atoms": {"r²SCAN+rVV10": 5.59, "RPBE": 4.98, "PBEsol": 6.4}}, "agreement_on_the_sign": {"binding per atom, against lone adatoms": "all 3 methods agree"}, "structures_in_r²SCAN+rVV10": {"surface_cell_ang": [[10.95, 0.0], [-3.65, 10.32]], "lowest": {"shape": "a line", "distances_between_neighbours_ang": [3.17], "each_atom's_nearest_in_the_slab_ang": ["W 2.43, W 2.47", "W 2.43, W 2.48"], "heights_over_the_clean_slab's_highest_atom_but_H_ang": [0.65, 0.7], "slab_bonds_parted": {"O–W": 4}, "largest_move_of_a_slab_atom_but_H_ang": 2.81, "bader_charge_e": -1.08, "atoms'_Hirshfeld_moments_muB": [0.0, 0.0], "moment_of_the_cell_muB": 0.0, "work_function_eV": 4.63, "binding_within_the_cluster_lifted_off_and_frozen_eV": 1.17, "binding_of_that_frozen_cluster_to_the_slab_eV": 10.02, "distance_to_its_periodic_image_ang": 9.4, "atoms_from_its_middle_ang": ["Rh -0.90 -1.31 -0.02", "Rh 0.90 1.31 0.02"], "nearest_slab_atoms_ang": ["W -1.82 -2.58 -1.87", "W 0.04 0.04 -1.86", "W 1.89 2.67 -1.81", "W 2.73 0.11 -1.76", "W 0.98 -2.55 -1.74", "W -0.78 2.58 -1.90", "W -2.63 -0.04 -1.91", "O 3.31 3.53 -0.64", "O 2.43 -1.61 -0.59", "O 0.56 -4.27 -0.65"]}}, "lone_adatom": {"binding_against_the_free_atom_eV": {"r²SCAN+rVV10": 5.44, "RPBE": 4.88, "PBEsol": 6.27}, "in_r²SCAN+rVV10": {"each_atom's_nearest_in_the_slab_ang": ["W 2.44, W 2.45"], "heights_over_the_clean_slab's_highest_atom_but_H_ang": [0.65], "slab_bonds_parted": {"O–W": 4}, "largest_move_of_a_slab_atom_but_H_ang": 2.82, "bader_charge_e": -0.57, "atoms'_Hirshfeld_moments_muB": [0.0], "moment_of_the_cell_muB": 0.0, "work_function_eV": 4.85}}, "free_atom's_unpaired_electrons": {"r²SCAN+rVV10": 3.0, "RPBE": 3.0, "PBEsol": 3.0}, "bulk_metal_cohesive_energy_eV": {"r²SCAN+rVV10": 5.79, "RPBE": 4.99, "PBEsol": 6.67}, "clean_slab_in_r²SCAN+rVV10": {"work_function_eV": 5.13}, "notes_on_the_results": {"doubts": ["On the learned potentials, bonds of the slab parted under 72% of the clusters of four that were let down on it. Such structures are many, so a lower one may well have been missed, for the lone adatom too."]}, "run_times": ["relaxations with a learned potential, and not DFT, 3 runs (73 to 74 atoms): 6 to 13 s each on one shared H100.", "search for a cluster's structures on the learned potential PET-MAD-S v1.6.0, 2 runs (73 to 74 atoms): 225 to 844 s each on 8 vCPUs (AMD EPYC).", "search for a cluster's structures on the learned potential PET-OMat-S v1.0.0, 2 runs (73 to 74 atoms): 209 to 533 s each on 8 vCPUs (AMD EPYC).", "r²SCAN+rVV10 points of a first look at a cluster, in the DFT code, 6 runs (73 to 74 atoms): 193 to 650 s each on 8 vCPUs (AMD EPYC, Intel Xeon).", "r²SCAN+rVV10 points of a first look at a cluster (first steps chosen on PET-MAD-S v1.6.0, corrected to them), in the DFT code, 3 runs (73 to 74 atoms): 261 to 398 s each on 8 vCPUs (AMD EPYC, Intel Xeon).", "r²SCAN+rVV10 points of a first look at a cluster (first steps chosen on PET-OMat-S v1.0.0, corrected to them), in the DFT code, 2 runs (73 to 74 atoms): 218 to 311 s each on 8 vCPUs (AMD EPYC).", "r²SCAN+rVV10 points that relax a cluster (first steps chosen on PET-MAD-S v1.6.0, corrected to them), in the DFT code (74 atoms): 83 s on 8 vCPUs (AMD EPYC).", "r²SCAN+rVV10 points that relax a cluster (first steps chosen on PET-OMat-S v1.0.0, corrected to them), in the DFT code (74 atoms): 95 s on 8 vCPUs (AMD EPYC).", "r²SCAN+rVV10 points that relax a cluster, with the search for lower states (first steps chosen on PET-MAD-S v1.6.0, corrected to them), in the DFT code, 3 runs (73 to 74 atoms): 1,016 to 1,434 s each on 16 vCPUs (Intel Xeon).", "search for a cluster's structures at the lone adatom's depth, on the learned potential PET-MAD-S v1.6.0, 2 runs (74 atoms): 68 to 109 s each on 16 vCPUs (AMD EPYC, Intel Xeon).", "search for a cluster's structures at the lone adatom's depth, on the learned potential PET-OMat-S v1.0.0, 2 runs (74 atoms): 105 to 121 s each on 16 vCPUs (AMD EPYC).", "r²SCAN+rVV10 points of a first look at a cluster (first steps chosen on PET-MAD-S v1.6.0, corrected to them), in the DFT code, 4 runs (74 atoms): 21 to 50 s each on one H100.", "r²SCAN+rVV10 points of a first look at a cluster (first steps chosen on PET-OMat-S v1.0.0, corrected to them), in the DFT code, 4 runs (74 atoms): 22 to 30 s each on one H100.", "r²SCAN+rVV10 points that relax a cluster (first steps chosen on PET-OMat-S v1.0.0, corrected to them), in the DFT code, 2 runs (74 atoms): 16 to 19 s each on one H100.", "r²SCAN+rVV10 points that relax a cluster, with the search for lower states (first steps chosen on PET-OMat-S v1.0.0, corrected to them), in the DFT code (74 atoms): 59 s on one H100.", "r²SCAN+rVV10 points that relax a cluster (first steps chosen on PET-MAD-S v1.6.0, corrected to them), in the DFT code (74 atoms): 22 s on one H100.", "RPBE points that relax a cluster, with the search for lower states (first steps chosen on PET-OMat-S v1.0.0, corrected to them), in the DFT code (74 atoms): 38 s on one H100.", "PBEsol points that relax a cluster, with the search for lower states (first steps chosen on PET-OMat-S v1.0.0, corrected to them), in the DFT code (74 atoms): 41 s on one H100.", "r²SCAN+rVV10 single points of a cluster lifted off its slab, with the search for lower states, in the DFT code (2 atoms): 24 s on one H100.", "r²SCAN+rVV10 relaxation of a clean slab (72 atoms): 1,632 s on 16 vCPUs (Intel Xeon).", "test of whether clusters break a slab's bonds, on the learned potential PET-MAD-S v1.6.0 (76 atoms): 232 s on 4 vCPUs (AMD EPYC).", "test of whether clusters break a slab's bonds, on the learned potential PET-OMat-S v1.0.0 (76 atoms): 185 s on 4 vCPUs (AMD EPYC).", "drawing of a cluster's random starts, 5 runs (73 to 75 atoms): 1 to 6 s each on 4 vCPUs (AMD EPYC, Intel Xeon).", "RPBE relaxation of a clean slab, 2 runs (72 atoms): 111 to 597 s each on 16 vCPUs (Intel Xeon).", "RPBE points that relax a cluster, with the search for lower states (first steps chosen on PET-MAD-S v1.6.0, corrected to them), in the DFT code (73 atoms): 376 s on 16 vCPUs (Intel Xeon).", "PBEsol relaxation of a clean slab, 2 runs (72 atoms): 80 to 734 s each on 16 vCPUs (AMD EPYC, Intel Xeon).", "PBEsol points that relax a cluster, with the search for lower states (first steps chosen on PET-MAD-S v1.6.0, corrected to them), in the DFT code (73 atoms): 431 s on 16 vCPUs (Intel Xeon).", "r²SCAN+rVV10 points that relax a cluster, with the search for lower states, in the DFT code (73 atoms): 46 s on one H100.", "RPBE points that relax a cluster, with the search for lower states, in the DFT code (73 atoms): 27 s on one H100.", "PBEsol points that relax a cluster, with the search for lower states, in the DFT code (73 atoms): 27 s on one H100.", "r²SCAN+rVV10 single point of a clean slab, with the search for lower states, in the DFT code (72 atoms): 975 s on 16 vCPUs (AMD EPYC).", "r²SCAN+rVV10 states of a free atom in the DFT code (1 atoms): 56 s on 8 vCPUs (AMD EPYC).", "r²SCAN+rVV10 relaxation of a bulk metal in the DFT code (1 atoms): 12 s on 8 vCPUs (AMD EPYC).", "RPBE single point of a clean slab, with the search for lower states, in the DFT code (72 atoms): 310 s on 16 vCPUs (AMD EPYC).", "RPBE states of a free atom in the DFT code (1 atoms): 24 s on 8 vCPUs (AMD EPYC).", "RPBE relaxation of a bulk metal in the DFT code (1 atoms): 8 s on 8 vCPUs (AMD EPYC).", "PBEsol single point of a clean slab, with the search for lower states, in the DFT code (72 atoms): 642 s on 16 vCPUs (AMD EPYC).", "PBEsol states of a free atom in the DFT code (1 atoms): 18 s on 8 vCPUs (AMD EPYC).", "PBEsol relaxation of a bulk metal in the DFT code (1 atoms): 8 s on 8 vCPUs (AMD EPYC)."]}